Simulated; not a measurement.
{"material": "Pnma FeB(001) on I-4 InPS₄(100)", "family": "metals on semiconductors and insulators", "design": {"substrate": "InPS4", "film": "FeB", "fit": 1}, "method": "One abrupt interface between two stoichiometric slabs in vacuum, at 0 K, with the film strained to the substrate. Indices are on the axes of each space group's standard setting. Each crystal was relaxed beforehand in r²SCAN+rVV10 in VASP. The learned potential PET-MAD ranked its faces and endings, and with D3 chose the arrangement, and but for magnetic metals and some other magnets set the film's thinning and inner displacements and each slab's far face, which DFT holds as they are. r²SCAN+rVV10 in our DFT code (PAW, 480 eV, dipole correction) relaxed up to 6 Å on each side of the interface, and the same atoms of each slab alone, for up to three pairs of endings. The values are those of the pair whose joined cell has the lowest energy in that DFT, once their unlike far faces are allowed for. The joined cells have the same atoms, and what one far face costs more than another is taken from single points of the same method, on slabs as wide as one repeat of the ending, which have those far faces, as the potential relaxed them, under the same top. Band edges are those of the unstrained bulk crystals in HSE06, plus any spin–orbit shift, lined up by the atoms' potentials in each slab's middle, and followed to the interface along any field there. The spin–orbit shifts of InPS₄ are from r²SCAN in VASP.", "check_against_measurements": {"summary": "The barriers were compared with published measurements on 249 pairs, whatever face was measured and with a pair's two barriers related by its measured gap, and were 0.45 eV off for electrons and 0.53 for holes (root mean square), with the largest misses on wide gaps. Their differences between two substrates under one metal beat predicting none, though for electrons only narrowly without the gaps of over 5 eV, but those between two metals on one substrate didn't: they were 0.44 eV off against 0.38, though 70% of those measured at 0.2 eV or more had the right sign. The works were compared with those of 62 pairs, mostly from liquid drops on ceramics or glass and then raised by 28% (the median by which the solid metals' calculated surface energies exceed their liquids' measured surface tensions), and were 0.76 J/m² too high on average, most of all on nitrides, SiC and diamond, and their differences were worse than predicting none (1.04 against 0.54 J/m²). The dipole is unchecked. Where two metals' barriers were calculated to differ by 0.65 eV or more, the measured difference was typically a third of that, so a ranking of metals is the calculation's, and may not hold in real contacts. The 25 electron barriers that were calculated at 0.6 eV or less, with 1.5 eV or more for holes, were 0.5 eV too low on average. About a fifth of the library was added after this comparison: most of its magnets, ordered alloys and semimetals, every crystal of over 24 atoms, and those with Pr, Nd or a noble gas. Eleven electron barriers with those metals, seven of them Cr's, were then 0.77 eV off, or 0.43 without Cr on BN, which was 2.2 eV too low. Three more were stopped unfinished.", "properties": {"electron barrier": {"bar": "missed, with an error in a change of substrate of 0.63 eV, against a bar of 0.40 and 1.31 for predicting no change", "least_change_taken_as_resolved": "0.65 eV"}, "hole barrier": {"bar": "missed, with an error in a change of substrate of 0.80 eV, against a bar of 0.40 and 1.71 for predicting no change", "least_change_taken_as_resolved": "0.8 eV"}}, "failed": {"a barrier's change between two metals on one substrate": "an error of 0.44 eV, against a bar of 0.40 and 0.38 for predicting no change", "work of separation": "an error in a change of 1.04 J/m², against a bar of 0.45 and 0.54 for predicting no change"}}, "known_limit": "Against measurements of liquid metals on crystals with a gap, this method's works of separation did worse than predicting no change. They are those of ideal, clean faces, and can be many times the measured ones, above all on diamond, SiC and nitrides. Our DFT code often warns that a k-mesh, which is shifted off Γ, lacks the crystal's symmetry. For 107 bulk crystals with that warning, the HSE06 gaps were within 0.1 eV of VASP's. Its effect on the slabs is untested.", "warnings": ["r²SCAN often makes a magnetic metal's moments too large, as it may FeB's.", "Nothing tests how far the two crystals would react in time, or whether this interface could be grown. Other faces, endings or oxygen contents can give very different values."], "caution": "Some of these results are doubtful; see the notes after them.", "substrate": {"formula": "InPS4", "space_group": "I-4", "lattice_lengths_A": [5.637, 5.637, 9.058], "face": "(100)", "cells_in_the_ending": 1, "outer_planes_before_relaxing": "S₂, InP at 1.3 Å, S₂ at 2.6 Å, S₂ at 2.9 Å (the cut goes through a plane of S₃, and leaves it partly filled, with S₂)", "on_the_relaxed_bare_face": "each element's outermost atom lies at a depth of 0.0 Å for S, 1.2 Å for P and 2.0 Å for In", "hse06_gap_eV": 3.47, "r2scan_rvv10_gap_without_spin_orbit_coupling_eV": 2.81, "spin_orbit_coupling_included": true, "bare_ionisation_energy_eV": 7.36, "bare_electron_affinity_eV": 3.89}, "film": {"formula": "FeB", "space_group": "Pnma", "lattice_lengths_A": [5.477, 2.916, 4.067], "face": "(001)", "cells_in_the_ending": 1, "outer_planes_before_relaxing": "FeB, FeB at 1.0 Å, FeB at 2.0 Å, FeB at 3.0 Å", "on_the_relaxed_bare_face": "each element's outermost atom lies at a depth of 0.0 Å for B and 0.0 Å for Fe", "note": "The lattice lengths are the unstrained crystal's, and the bare levels the strained film's.", "bare_work_function_eV": 4.67}, "fit": "3 cells of FeB(001) on 1 of InPS₄(100), with [100] along [010], in 51.1 Å² and 114 atoms; the film is strained by +3.5% and +2.9% in the plane and −3.6% along its normal", "values": {"electron_barrier_eV": 1.75, "hole_barrier_eV": 1.71, "work_of_separation_J_per_m2": 1.37, "shortest_distance_across_A": 2.19, "interface_dipole_eV": -0.97}, "standard_errors": {}, "definitions": {"electron_barrier_eV": "The substrate's conduction edge less the Fermi level.", "hole_barrier_eV": "The Fermi level less the substrate's valence edge.", "work_of_separation_J_per_m2": "The energy to part the interface into two relaxed slabs, with the film still strained.", "shortest_distance_across_A": "The shortest distance between an atom of the substrate and one of the film.", "interface_dipole_eV": "How far joining raises the film's levels against the substrate's, from where a common vacuum level puts them."}, "search": ["the learned potential PET-MAD, with D3's dispersion, relaxed 32 placings of 2 pairs of endings, and has a work of separation of 2.64 J/m² for this one", "InPS₄ ends, before relaxing and in one cell of its face, in S₂, InP at 1.3 Å, S₂ at 2.6 Å, S₂ at 2.9 Å (the cut goes through a plane of S₃, and leaves it partly filled, with S₂)", "FeB ends, before relaxing and in one cell of its face, in FeB, FeB at 1.0 Å, FeB at 2.0 Å, FeB at 3.0 Å", "the potential has no spin, and was given Cr in place of Fe", "in the search, magnetic FeB kept its bulk's structure throughout"], "other_endings": ["in the same DFT with FeB ending in FeB, FeB at 1.1 Å, FeB at 2.0 Å, which ranks 0.30 J/m² behind: electron barrier 1.55 eV, hole barrier 1.92 eV, dipole −0.72 eV and work of separation 1.36 J/m², with a bare work function of 4.72 eV for FeB and B–S nearest across (its joined cell's furthest atom, of In, moved 1.47 Å; less sure, for a rearranged joined cell and the start of a reaction or of mixing)"], "bonding": "shortest distance across 2.19 Å (Fe–S, the film's atom first); contacts within 1.17 times their covalent radii and 0.7 Å of both atoms' shortest: Fe–S 11.8 per nm² at 2.19–2.37 Å, Fe–P 3.9 per nm² at 2.21–2.48 Å, B–In 2.0 per nm² at 2.42 Å, Fe–In 2.0 per nm² at 2.77 Å", "magnetism": ["bulk FeB is ferromagnetic, with 2.2 µB on Fe and 2.0 µB for each formula unit, which came lowest from 10 collinear starts in VASP's r²SCAN before it was relaxed, by 5 meV for each magnetic atom; longer and non-collinear orders weren't tried, and the real crystal's may differ", "in our DFT code's spheres, which differ from VASP's, its magnetic atoms nearest the interface have 1.8 to 2.6 µB on Fe, against 2.7 µB on Fe at the bare face; inside the slab they have 2.1 to 2.2 µB on Fe", "with spins started as in the bulk, the joined cell has 76.3 µB, and its parts 79.6"], "moments_of_the_structures_atoms_bohr_magnetons": [0.0, -0.0, 0.0, 0.0, 0.0, -0.0, 0.0, 0.0, 0.0, -0.0, 0.0, 0.0, 0.0, 0.0, 0.0, 0.0, 0.0, -0.0, 0.0, 0.0, 0.0, 0.0, 0.0, -0.0, 0.0, -0.0, 0.0, 0.0, 0.0, 0.0, -0.0, 0.0, 0.0, 0.0, -0.0, -0.0, -0.01, 0.03, 0.0, -0.02, -0.03, 0.05, 2.73, -0.11, -0.07, 2.31, 2.07, -0.07, -0.07, 2.15, 2.06, -0.07, -0.06, 2.11, 2.11, -0.06, -0.07, 2.17, 2.22, -0.06, -0.05, 2.16, 1.93, -0.04, -0.08, 2.11, 2.73, -0.11, -0.07, 2.31, 2.08, -0.07, -0.07, 2.15, 2.08, -0.06, -0.06, 2.11, 2.16, -0.06, -0.07, 2.21, 2.17, -0.06, -0.05, 2.16, 1.84, -0.03, -0.08, 1.76, 2.73, -0.11, -0.07, 2.32, 2.07, -0.07, -0.06, 2.15, 2.06, -0.06, -0.06, 2.13, 2.17, -0.06, -0.06, 2.17, 2.35, -0.07, -0.06, 2.28, 2.05, -0.02, -0.03, 2.59], "structure": {"cell_A": [[5.637, 0.0, 0.0], [0.0, 9.058, 0.0], [0.0, 0.0, 44.8]], "symbols": "S S In P S S S S In P S S S S In P S S S S In P S S S S In P S S S S In P S S S S In P S S Fe B B Fe Fe B B Fe Fe B B Fe Fe B B Fe Fe B B Fe Fe B B Fe Fe B B Fe Fe B B Fe Fe B B Fe Fe B B Fe Fe B B Fe Fe B B Fe Fe B B Fe Fe B B Fe Fe B B Fe Fe B B Fe Fe B B Fe Fe B B Fe", "substrate_atoms": 42, "positions_from_the_learned_potential_A": [[3.79, 7.94, 6.97], [1.34, 5.67, 7.13], [5.18, 8.21, 8.97], [2.59, 6.72, 8.13], [4.07, 5.72, 9.28], [1.82, 7.91, 9.68], [1.07, 3.35, 9.79], [4.23, 1.2, 10.05], [2.82, 4.53, 11.13], [5.63, 2.24, 11.13], [1.33, 1.14, 12.2], [4.55, 3.34, 12.48], [3.91, 7.87, 12.6], [1.47, 5.71, 12.86], [0.0, 0.0, 13.95], [2.82, 6.79, 13.95], [4.17, 5.71, 15.04], [1.73, 7.87, 15.3], [1.09, 3.34, 15.42], [4.29, 1.18, 15.68], [2.82, 4.53, 16.77], [0.0, 2.26, 16.77], [1.35, 1.18, 17.86], [4.55, 3.34, 18.12], [3.91, 7.87, 18.24], [1.47, 5.71, 18.5], [0.0, 0.0, 19.59], [2.82, 6.79, 19.59], [4.17, 5.71, 20.68], [1.74, 7.88, 20.95], [1.14, 3.57, 21.11], [4.32, 1.31, 21.24], [2.88, 4.65, 22.56], [0.06, 2.34, 22.33], [1.42, 1.19, 23.3], [4.64, 3.35, 23.77], [4.14, 7.44, 23.89], [1.51, 5.63, 24.56], [0.16, 8.98, 25.03], [2.65, 7.22, 25.29], [4.18, 5.13, 26.21], [3.42, 1.0, 25.93], [4.97, 5.38, 37.83], [3.37, 3.87, 37.81], [2.96, 5.38, 36.91], [1.36, 3.87, 36.9], [4.17, 3.87, 35.87], [0.15, 5.38, 35.85], [0.55, 3.87, 34.95], [2.16, 5.38, 34.93], [4.97, 5.38, 33.91], [3.37, 3.87, 33.89], [2.96, 5.38, 32.99], [1.36, 3.87, 32.97], [4.17, 3.87, 31.94], [0.15, 5.38, 31.93], [0.55, 3.87, 31.03], [2.16, 5.38, 31.01], [4.97, 5.38, 29.98], [3.37, 3.87, 29.97], [2.96, 5.38, 29.07], [1.36, 3.87, 29.05], [4.17, 3.87, 28.02], [0.15, 5.38, 28.0], [0.55, 3.87, 27.11], [2.16, 5.38, 27.09], [4.97, 8.4, 37.83], [3.37, 6.89, 37.81], [2.96, 8.4, 36.91], [1.36, 6.89, 36.9], [4.17, 6.89, 35.87], [0.15, 8.4, 35.85], [0.55, 6.89, 34.95], [2.16, 8.4, 34.93], [4.97, 8.4, 33.91], [3.37, 6.89, 33.89], [2.96, 8.4, 32.99], [1.36, 6.89, 32.97], [4.17, 6.89, 31.94], [0.15, 8.4, 31.93], [0.55, 6.89, 31.03], [2.16, 8.4, 31.01], [4.97, 8.4, 29.98], [3.37, 6.89, 29.97], [2.96, 8.4, 29.07], [1.36, 6.89, 29.05], [4.17, 6.89, 28.02], [0.15, 8.4, 28.0], [0.55, 6.89, 27.11], [2.16, 8.4, 27.09], [4.97, 2.37, 37.83], [3.37, 0.86, 37.81], [2.96, 2.37, 36.91], [1.36, 0.86, 36.9], [4.17, 0.86, 35.87], [0.15, 2.37, 35.85], [0.55, 0.86, 34.95], [2.16, 2.37, 34.93], [4.97, 2.37, 33.91], [3.37, 0.86, 33.89], [2.96, 2.37, 32.99], [1.36, 0.86, 32.97], [4.17, 0.86, 31.94], [0.15, 2.37, 31.93], [0.55, 0.86, 31.03], [2.16, 2.37, 31.01], [4.97, 2.37, 29.98], [3.37, 0.86, 29.97], [2.96, 2.37, 29.07], [1.36, 0.86, 29.05], [4.17, 0.86, 28.02], [0.15, 2.37, 28.0], [0.55, 0.86, 27.11], [2.16, 2.37, 27.09]], "relaxed_positions_A": [[3.79, 7.94, 6.97], [1.34, 5.67, 7.13], [5.18, 8.21, 8.97], [2.59, 6.72, 8.13], [4.07, 5.72, 9.28], [1.82, 7.91, 9.68], [1.07, 3.35, 9.79], [4.23, 1.2, 10.05], [2.82, 4.53, 11.13], [5.63, 2.24, 11.13], [1.33, 1.14, 12.2], [4.55, 3.34, 12.48], [3.91, 7.87, 12.6], [1.47, 5.71, 12.86], [0.0, 0.0, 13.95], [2.82, 6.79, 13.95], [4.17, 5.71, 15.04], [1.73, 7.87, 15.3], [1.09, 3.34, 15.42], [4.29, 1.18, 15.68], [2.82, 4.53, 16.77], [0.0, 2.26, 16.77], [1.35, 1.18, 17.86], [4.55, 3.34, 18.12], [3.91, 7.87, 18.24], [1.47, 5.71, 18.5], [0.0, 0.0, 19.59], [2.82, 6.79, 19.59], [4.17, 5.71, 20.68], [1.73, 7.88, 20.95], [1.09, 3.46, 21.0], [4.25, 1.25, 21.23], [2.78, 4.62, 22.45], [-0.01, 2.32, 22.29], [1.34, 1.22, 23.34], [4.55, 3.37, 23.7], [4.03, 7.41, 23.89], [1.28, 5.74, 24.13], [-0.04, 9.05, 25.05], [2.48, 7.06, 25.2], [4.08, 5.19, 26.27], [3.31, 0.94, 25.97], [5.06, 5.38, 37.96], [3.45, 3.87, 37.94], [3.05, 5.38, 37.04], [1.44, 3.87, 37.03], [4.26, 3.87, 36.0], [0.23, 5.38, 35.98], [0.63, 3.87, 35.08], [2.24, 5.38, 35.07], [5.06, 5.38, 34.04], [3.45, 3.87, 34.02], [3.05, 5.38, 33.12], [1.44, 3.87, 33.1], [4.26, 3.87, 32.08], [0.23, 5.38, 32.06], [0.61, 3.87, 31.15], [2.23, 5.39, 31.12], [5.05, 5.38, 30.09], [3.44, 3.87, 30.06], [3.04, 5.38, 29.17], [1.45, 3.86, 29.17], [4.26, 3.92, 28.07], [0.23, 5.37, 28.05], [0.62, 3.89, 27.28], [2.05, 5.46, 27.04], [5.06, 8.4, 37.96], [3.45, 6.89, 37.94], [3.05, 8.4, 37.04], [1.44, 6.89, 37.03], [4.26, 6.89, 36.0], [0.23, 8.4, 35.98], [0.63, 6.89, 35.08], [2.24, 8.4, 35.07], [5.06, 8.4, 34.04], [3.45, 6.89, 34.02], [3.05, 8.4, 33.12], [1.44, 6.89, 33.1], [4.26, 6.89, 32.08], [0.23, 8.4, 32.06], [0.61, 6.89, 31.14], [2.23, 8.41, 31.1], [5.01, 8.4, 30.06], [3.44, 6.9, 30.02], [3.04, 8.38, 29.05], [1.45, 6.92, 29.13], [4.26, 6.75, 28.05], [0.09, 8.38, 27.98], [0.54, 6.88, 27.28], [1.92, 8.38, 26.88], [5.06, 2.36, 37.96], [3.45, 0.85, 37.94], [3.05, 2.36, 37.04], [1.44, 0.85, 37.03], [4.26, 0.85, 36.0], [0.23, 2.36, 35.98], [0.63, 0.85, 35.08], [2.24, 2.36, 35.07], [5.06, 2.36, 34.04], [3.45, 0.85, 34.02], [3.05, 2.36, 33.12], [1.44, 0.85, 33.1], [4.26, 0.85, 32.08], [0.23, 2.36, 32.06], [0.6, 0.84, 31.14], [2.22, 2.35, 31.12], [5.06, 2.35, 30.06], [3.41, 0.84, 30.03], [3.06, 2.37, 29.14], [1.42, 0.86, 29.12], [4.21, 0.87, 28.08], [0.11, 2.38, 27.8], [0.5, 0.84, 27.25], [2.11, 2.38, 27.17]], "largest_force_eV_per_A": 0.063}, "notes_on_the_results": {"warnings": ["InPS₄'s bare levels, and so the dipole, are those of its partly filled plane, and may be far from a real surface's. So may the line-up, where the crystals hardly bond.", "The joined cell has rearranged, moving an atom of S in InPS₄ by 2.7 Å, and another search could end elsewhere.", "The crystals have begun to react or mix, and the values include that. These atoms have lost at least half of their shortest bonds to their own crystal, and are bonded to the other: 1 P of InPS₄ (from S to Fe) and 2 S of InPS₄ (from P to Fe).", "The comparison with measurements ranked the pairs of endings by their works of separation less the learned potential's costs of cutting their faces, and wasn't repeated with this ranking."]}, "run_times": ["structure search with the learned potential PET-MAD and D3 (114 atoms): 259 s on 16 vCPUs (AMD EPYC).", "r²SCAN+rVV10 potentials and edges of a bulk crystal in our DFT code (6 atoms): 9 s on 16 vCPUs (AMD EPYC).", "HSE06 band edges of a bulk crystal in our DFT code (6 atoms): 31 s on 16 vCPUs (Intel Xeon).", "r²SCAN+rVV10 relaxation of a slab in our DFT code, 5 runs (42 to 114 atoms): 31 to 1,735 s each on 16 vCPUs (AMD EPYC, Intel Xeon).", "r²SCAN+rVV10 single point of a slab in our DFT code, 2 runs (114 atoms): 255 to 263 s each on 60 vCPUs (AMD EPYC).", "r²SCAN+rVV10 single point of a slab in our DFT code, 3 runs (42 to 72 atoms): 41 to 171 s each on 16 vCPUs (AMD EPYC, Intel Xeon).", "r²SCAN+rVV10 single points of two or three slabs that differ in their far faces, for the ranking, in our DFT code (24 to 32 atoms): 86 s on 16 vCPUs (Intel Xeon).", "HSE06 band edges of InPS₄, at listed points and over the zone, in our DFT code (6 atoms): 10 s on 16 vCPUs (AMD EPYC)."]}